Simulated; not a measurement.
{"formula": "Ra3PbSe4", "space_group": "Cmmm", "property": "band gap", "method": {"name": "HSE06, without phonons or spin–orbit coupling, but for the values that name the coupling", "program": "dft", "known_error": "In our tests on 56 compounds of Tl, Pb or Bi, HSE06 without spin–orbit coupling missed the measured gap by 0.5 eV on average, and was usually too wide."}, "notes": ["The change that spin–orbit coupling makes to the gap is from HSE06 made self-consistent with it.", "In our tests on 16 gaps under 4 eV, HSE06 with the coupling was 0.2 eV narrower than measured on average, and it can be 1 eV narrower in an ionic crystal.", "Coordinates of k are in the reciprocal axes of the conventional cell.", "The remaining notes are on the crystal's structure and ground state.", "Nearly all the compounds of Ra from which the hull is built are copies of like elements' compounds, so a missing competing phase is likelier than usual."], "structure": {"cell": {"a": 9.387, "b": 13.277, "c": 4.709}, "sites": [["Ra", "2a", 0, 0, 0], ["Ra", "4f", 0.25, 0.25, 0.5], ["Pb", "2b", 0.5, 0, 0], ["Se", "4h", 0.2635, 0, 0.5], ["Se", "4i", 0, 0.2574, 0]], "relaxed_in": "r²SCAN+rVV10", "starting_structure": "a guess, made by putting other elements into another crystal's structure, with its cell estimated from like compounds, by learned potentials and a fit to DFT's volumes"}, "values": {"band_gap_eV": 2.81, "gap_type": "indirect, but nearly direct", "valence_top_at": "zone-boundary point k = (0.5, 0.5, 0.5)", "conduction_bottom_at": "zone-boundary point k = (0.5, 0.5, 0)", "least_direct_gap_eV": 2.83, "least_direct_gap_at": "zone-boundary point k = (0.5, 0.5, 0)", "band_gap_with_spin_orbit_eV": 2.38, "least_direct_gap_with_spin_orbit_eV": 2.4}, "ground_state": {"method": "r²SCAN+rVV10", "program": "dft", "energy_above_hull_meV_per_atom": 34, "band_gap_eV": 2.48, "band_gap_with_spin_orbit_eV": 1.98, "magnetic_order": "none"}, "run_times": {"this_property": ["HSE06 single point with band energies (8 atoms, 45 k-points, bands at 8 k-points): 13 s on 32 vCPUs (AMD EPYC).", "HSE06 single point with band energies (8 atoms, 12 k-points, bands at 2 k-points): 7 s on 16 vCPUs (AMD EPYC).", "HSE06+SOC single point with band energies (8 atoms, 12 k-points, bands at 2 k-points): 3.1 min on 32 vCPUs (AMD EPYC).", "Together these used 1.8 vCPU-hours."]}}